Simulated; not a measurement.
{"material": "Fm-3m Ag(110) on P2₁/m TiS₃(001)", "family": "metals on semiconductors and insulators", "design": {"substrate": "TiS3", "film": "Ag", "fit": 1}, "method": "One abrupt interface between two stoichiometric slabs in vacuum, at 0 K, with the film strained to the substrate. Indices are on the axes of each space group's standard setting. Each crystal was relaxed beforehand in r²SCAN+rVV10 in VASP. The learned potential PET-MAD ranked its faces and endings, and with D3 chose the arrangement, and but for magnetic metals and some other magnets set the film's thinning and inner displacements and each slab's far face, which DFT holds as they are. r²SCAN+rVV10 in our DFT code (PAW, 480 eV, dipole correction) relaxed up to 6 Å on each side of the interface, and the same atoms of each slab alone, for up to three pairs of endings. The values are those of the pair with the highest work of separation less the cost of its two cuts, which is the potential's less what the bare slabs gain in DFT. Band edges are those of the unstrained bulk crystals in HSE06, plus any spin–orbit shift from r²SCAN in VASP, lined up by the atoms' potentials in each slab's middle, and followed to the interface along any field there.", "check_against_measurements": {"summary": "The barriers were compared with published measurements on 249 pairs, whatever face was measured and with a pair's two barriers related by its measured gap, and were 0.45 eV off for electrons and 0.53 for holes (root mean square), with the largest misses on wide gaps. Their differences between two substrates under one metal beat predicting none, though for electrons only narrowly without the gaps of over 5 eV, but those between two metals on one substrate didn't: they were 0.44 eV off against 0.38, though 70% of those measured at 0.2 eV or more had the right sign. The works were compared with those of 62 pairs, mostly from liquid drops on ceramics or glass and then raised by 28% (the median by which the solid metals' calculated surface energies exceed their liquids' measured surface tensions), and were 0.76 J/m² too high on average, most of all on nitrides, SiC and diamond, and their differences were worse than predicting none (1.04 against 0.54 J/m²). The dipole is unchecked. Where two metals' barriers were calculated to differ by 0.65 eV or more, the measured difference was typically a third of that, so a ranking of metals is the calculation's, and may not hold in real contacts. The 25 electron barriers that were calculated at 0.6 eV or less, with 1.5 eV or more for holes, were 0.5 eV too low on average. About a fifth of the library was added after this comparison: most of its magnets, ordered alloys and semimetals, every crystal of over 24 atoms, and those with Pr, Nd or a noble gas. Eleven electron barriers with those metals, seven of them Cr's, were then 0.77 eV off, or 0.43 without Cr on BN, which was 2.2 eV too low. Three more were stopped unfinished.", "properties": {"electron barrier": {"bar": "missed, with an error in a change of substrate of 0.63 eV, against a bar of 0.40 and 1.31 for predicting no change", "least_change_taken_as_resolved": "0.65 eV"}, "hole barrier": {"bar": "missed, with an error in a change of substrate of 0.80 eV, against a bar of 0.40 and 1.71 for predicting no change", "least_change_taken_as_resolved": "0.8 eV"}}, "failed": {"a barrier's change between two metals on one substrate": "an error of 0.44 eV, against a bar of 0.40 and 0.38 for predicting no change", "work of separation": "an error in a change of 1.04 J/m², against a bar of 0.45 and 0.54 for predicting no change"}}, "known_limit": "Against measurements of liquid metals on crystals with a gap, this method's works of separation did worse than predicting no change. They are those of ideal, clean faces, and can be many times the measured ones, above all on diamond, SiC and nitrides.", "warnings": ["Nothing tests how far the two crystals would react in time, or whether this interface could be grown. Other faces, endings or oxygen contents can give very different values."], "caution": "Some of these results are doubtful; see the notes after them.", "substrate": {"formula": "TiS3", "space_group": "P2_1/m", "lattice_lengths_A": [4.988, 3.403, 8.81], "face": "(001)", "cells_in_the_ending": 1, "outer_planes_before_relaxing": "S₂, Ti at 1.5 Å, S at 2.4 Å", "on_the_relaxed_bare_face": "each element's outermost atom lies at a depth of 0.0 Å for S and 1.5 Å for Ti", "hse06_gap_eV": 1.09, "r2scan_rvv10_gap_without_spin_orbit_coupling_eV": 0.49, "spin_orbit_coupling_included": false, "bare_ionisation_energy_eV": 5.85, "bare_electron_affinity_eV": 4.76}, "film": {"formula": "Ag", "space_group": "Fm-3m", "lattice_lengths_A": [4.083, 4.083, 4.083], "face": "(110)", "cells_in_the_ending": 1, "outer_planes_before_relaxing": "Ag, Ag at 1.4 Å, Ag at 2.9 Å", "note": "The lattice lengths are the unstrained crystal's, and the bare levels the strained film's.", "bare_work_function_eV": 4.27}, "fit": "3 cells of Ag(110) on 2 of TiS₃(001), with [1-1-2] along [100], in 33.9 Å² and 72 atoms; the film is strained by −0.2% and −3.8% in the plane and +2.3% along its normal", "values": {"electron_barrier_eV": 0.27, "hole_barrier_eV": 0.82, "work_of_separation_J_per_m2": 0.87, "shortest_distance_across_A": 2.57, "interface_dipole_eV": -0.76}, "standard_errors": {"electron_barrier_eV": 0.2, "hole_barrier_eV": 0.2, "interface_dipole_eV": 0.2}, "definitions": {"electron_barrier_eV": "The substrate's conduction edge less the Fermi level.", "hole_barrier_eV": "The Fermi level less the substrate's valence edge.", "work_of_separation_J_per_m2": "The energy to part the interface into two relaxed slabs, with the film still strained.", "shortest_distance_across_A": "The shortest distance between an atom of the substrate and one of the film.", "interface_dipole_eV": "How far joining raises the film's levels against the substrate's, from where a common vacuum level puts them.", "standard_errors": "Rough allowances for tied endings, a field in a slab, charge in r²SCAN's bands or a semimetal's gap on the k-mesh. They aren't statistical, and leave out the method's own error."}, "search": ["the learned potential PET-MAD, with D3's dispersion, relaxed 32 placings, and has a work of separation of 0.98 J/m² for this one", "TiS₃ ends, before relaxing and in one cell of its face, in S₂, Ti at 1.5 Å, S at 2.4 Å"], "other_endings": [], "bonding": "shortest distance across 2.57 Å (Ag–S, the film's atom first); contacts within 1.17 times their covalent radii and 0.7 Å of both atoms' shortest: Ag–S 11.8 per nm² at 2.57–2.92 Å", "structure": {"cell_A": [[0.0, 4.988, 0.0], [-6.806, 0.0, 0.0], [0.0, 0.0, 50.4]], "symbols": "S S Ti S S Ti S S S S Ti S S Ti S S S S Ti S S Ti S S S S Ti S S Ti S S S S Ti S S Ti S S S S Ti S S Ti S S Ag Ag Ag Ag Ag Ag Ag Ag Ag Ag Ag Ag Ag Ag Ag Ag Ag Ag Ag Ag Ag Ag Ag Ag", "substrate_atoms": 48, "positions_from_the_learned_potential_A": [[-2.55, 4.88, 7.4], [-2.56, 1.92, 7.4], [-0.85, 0.9, 8.9], [-0.85, 3.4, 9.8], [-2.55, 0.9, 10.66], [-2.55, 3.39, 11.56], [-0.85, 2.37, 13.04], [-0.85, 4.4, 13.07], [-2.55, 1.03, 16.11], [-2.55, 3.06, 16.13], [-0.85, 2.03, 17.62], [-0.85, 4.53, 18.52], [-2.55, 2.03, 19.39], [-2.55, 4.53, 20.29], [-0.85, 3.51, 21.78], [-0.85, 0.55, 21.81], [-2.55, 2.17, 24.84], [-2.55, 4.2, 24.87], [-0.85, 3.17, 26.36], [-0.85, 0.68, 27.25], [-2.56, 3.17, 28.12], [-2.5, 0.68, 29.04], [-0.84, 4.43, 30.46], [-0.86, 1.93, 30.47], [-5.95, 4.88, 7.4], [-5.96, 1.92, 7.4], [-4.25, 0.9, 8.9], [-4.25, 3.4, 9.8], [-5.95, 0.9, 10.66], [-5.96, 3.39, 11.56], [-4.25, 2.37, 13.04], [-4.25, 4.4, 13.07], [-5.96, 1.03, 16.11], [-5.96, 3.06, 16.13], [-4.25, 2.03, 17.62], [-4.25, 4.53, 18.52], [-5.96, 2.03, 19.39], [-5.96, 4.53, 20.29], [-4.25, 3.51, 21.78], [-4.25, 0.55, 21.81], [-5.96, 2.17, 24.84], [-5.96, 4.2, 24.87], [-4.25, 3.17, 26.36], [-4.25, 0.68, 27.29], [-5.94, 3.17, 28.12], [-6.0, 0.68, 29.04], [-4.26, 4.62, 30.49], [-4.24, 1.67, 30.56], [-0.09, 2.67, 43.0], [-0.09, 0.18, 41.62], [-0.09, 2.68, 40.11], [-0.09, 0.18, 38.65], [-0.09, 2.68, 37.19], [-0.08, 0.18, 35.7], [-0.07, 2.67, 34.24], [-0.09, 0.16, 32.82], [-2.36, 4.34, 43.0], [-2.35, 1.84, 41.62], [-2.36, 4.34, 40.11], [-2.35, 1.85, 38.65], [-2.35, 4.34, 37.18], [-2.35, 1.85, 35.68], [-2.36, 4.34, 34.24], [-2.32, 1.88, 32.76], [-4.63, 1.01, 43.0], [-4.62, 3.51, 41.62], [-4.62, 1.01, 40.11], [-4.62, 3.51, 38.65], [-4.62, 1.02, 37.18], [-4.62, 3.51, 35.7], [-4.61, 1.02, 34.22], [-4.62, 3.49, 32.81]], "relaxed_positions_A": [[-2.55, 4.88, 7.4], [-2.56, 1.92, 7.4], [-0.85, 0.9, 8.9], [-0.85, 3.4, 9.8], [-2.55, 0.9, 10.66], [-2.55, 3.39, 11.56], [-0.85, 2.37, 13.04], [-0.85, 4.4, 13.07], [-2.55, 1.03, 16.11], [-2.55, 3.06, 16.13], [-0.85, 2.03, 17.62], [-0.85, 4.53, 18.52], [-2.55, 2.03, 19.39], [-2.55, 4.53, 20.29], [-0.85, 3.51, 21.78], [-0.85, 0.55, 21.81], [-2.55, 2.17, 24.84], [-2.55, 4.2, 24.87], [-0.85, 3.17, 26.36], [-0.85, 0.68, 27.25], [-2.56, 3.17, 28.12], [-2.48, 0.68, 29.05], [-0.86, 4.43, 30.44], [-0.87, 1.92, 30.46], [-5.95, 4.88, 7.4], [-5.96, 1.92, 7.4], [-4.25, 0.9, 8.9], [-4.25, 3.4, 9.8], [-5.95, 0.9, 10.66], [-5.96, 3.39, 11.56], [-4.25, 2.37, 13.04], [-4.25, 4.4, 13.07], [-5.96, 1.03, 16.11], [-5.96, 3.06, 16.13], [-4.25, 2.03, 17.62], [-4.25, 4.53, 18.52], [-5.96, 2.03, 19.39], [-5.96, 4.53, 20.29], [-4.25, 3.51, 21.78], [-4.25, 0.55, 21.81], [-5.96, 2.17, 24.84], [-5.96, 4.2, 24.87], [-4.25, 3.17, 26.36], [-4.26, 0.68, 27.31], [-5.95, 3.17, 28.12], [-6.03, 0.69, 29.06], [-4.27, 4.63, 30.51], [-4.25, 1.68, 30.58], [-0.07, 2.67, 42.98], [-0.07, 0.18, 41.6], [-0.07, 2.68, 40.08], [-0.07, 0.19, 38.62], [-0.07, 2.68, 37.18], [-0.06, 0.18, 35.69], [-0.06, 2.66, 34.23], [-0.09, 0.15, 32.79], [-2.34, 4.34, 42.98], [-2.34, 1.84, 41.6], [-2.34, 4.34, 40.08], [-2.34, 1.85, 38.62], [-2.33, 4.34, 37.17], [-2.34, 1.85, 35.68], [-2.34, 4.35, 34.24], [-2.29, 1.88, 32.76], [-4.61, 1.01, 42.98], [-4.61, 3.51, 41.6], [-4.61, 1.01, 40.08], [-4.61, 3.51, 38.62], [-4.6, 1.02, 37.18], [-4.6, 3.51, 35.7], [-4.6, 1.01, 34.22], [-4.6, 3.5, 32.84]], "largest_force_eV_per_A": 0.012}, "notes_on_the_results": {"warnings": ["The Fermi level has reached r²SCAN's own conduction band, whose carriers hold it back, so the barriers are less sure. The edges are read just behind the relaxed atoms."]}, "run_times": ["structure search with the learned potential PET-MAD and D3 (72 atoms): 118 s on 16 vCPUs (AMD EPYC).", "r²SCAN+rVV10 potentials and edges of a bulk crystal in our DFT code (8 atoms): 4 s on 16 vCPUs (AMD EPYC).", "HSE06 band edges of a bulk crystal in our DFT code (8 atoms): 6 s on 16 vCPUs (AMD EPYC).", "r²SCAN+rVV10 relaxation of a slab in our DFT code, 3 runs (24 to 72 atoms): 28 to 173 s each on 16 vCPUs (AMD EPYC).", "r²SCAN+rVV10 single point of a slab in our DFT code, 3 runs (24 to 72 atoms): 23 to 123 s each on 16 vCPUs (AMD EPYC)."]}